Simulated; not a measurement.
{"material": "Fm-3m Cs₂PtCl₆(110) on P2₁/m HfSe₃(10-1)", "family": "junctions of semiconductors and insulators", "design": {"substrate": "HfSe3", "film": "Cs2PtCl6", "fit": 1}, "method": "One abrupt interface between two stoichiometric slabs in vacuum, at 0 K, with the film strained to the substrate. Indices are on the axes of each space group's standard setting. Each crystal was relaxed beforehand in r²SCAN+rVV10 in VASP. The learned potential PET-MAD ranked its faces and endings, and with D3 chose the arrangement, and but for magnetic metals and some other magnets set the film's thinning and inner displacements and each slab's far face, which DFT holds as they are. r²SCAN+rVV10 in our DFT code (PAW, 480 eV, dipole correction) relaxed up to 6 Å on each side of the interface, and the same atoms of each slab alone, for up to three pairs of endings. The values are those of the pair with the highest work of separation less the cost of its two cuts, which is the potential's less what the bare slabs gain in DFT. Band edges are those of the unstrained bulk crystals in HSE06, plus any spin–orbit shift from r²SCAN in VASP, lined up by the atoms' potentials in each slab's middle, and followed to the interface along any field there.", "check_against_measurements": {"summary": "The valence offsets were compared with published measurements on 103 pairs, whatever face was measured, and the conduction offsets on 40, many of them derived from measured gaps. They were 0.91 and 0.93 eV off (root mean square). Half of the valence offsets were within 0.38 eV, but 19 missed by over 1 eV, and the worst by 3.9 eV. Sorted afterwards, those with a face that is said to be made neutral by a partly filled plane, or with a warning of a field, did no better than predicting no change, and those with a gap of over 6 eV were about 1.2 eV off. The work and the dipole are unchecked. About a fifth of the library was added after this comparison: most of its magnets, ordered alloys and semimetals, every crystal of over 24 atoms, and those with Pr, Nd or a noble gas.", "properties": {"valence offset": {"bar": "missed, with a mean error in a change of 0.92 eV, against a bar of 0.35 and 1.76 for predicting no change", "least_change_taken_as_resolved": "0.95 eV"}, "conduction offset": {"bar": "missed, with a mean error in a change of 0.70 eV, against a bar of 0.35 and 1.42 for predicting no change", "least_change_taken_as_resolved": "0.95 eV"}}}, "known_limit": "Our DFT code often warns that a k-mesh, which is shifted off Γ, lacks the crystal's symmetry. For 107 bulk crystals with that warning, the HSE06 gaps were within 0.1 eV of VASP's. Its effect on the slabs is untested.", "warnings": ["Nothing tests how far the two crystals would react in time, or whether this interface could be grown. Other faces, endings or oxygen contents can give very different values."], "caution": "Some of these results are doubtful; see the notes after them.", "substrate": {"formula": "HfSe3", "space_group": "P2_1/m", "lattice_lengths_A": [5.377, 3.723, 9.495], "face": "(10-1)", "cells_in_the_ending": 1, "outer_planes_before_relaxing": "Se, Se₂ at 0.3 Å, Hf at 0.8 Å, Hf at 2.1 Å", "on_the_relaxed_bare_face": "each element's outermost atom lies at a depth of 0.0 Å for Se and 1.0 Å for Hf", "hse06_gap_eV": 0.83, "r2scan_rvv10_gap_without_spin_orbit_coupling_eV": 0.45, "spin_orbit_coupling_included": true, "bare_ionisation_energy_eV": 5.37, "bare_electron_affinity_eV": 4.54}, "film": {"formula": "Cs2PtCl6", "space_group": "Fm-3m", "lattice_lengths_A": [10.153, 10.153, 10.153], "face": "(110)", "cells_in_the_ending": 1, "outer_planes_before_relaxing": "Cl₂, Cs₂PtCl₂ at 1.7 Å (the cut goes through a plane of Cl₄, and leaves it partly filled, with Cl₂)", "on_the_relaxed_bare_face": "each element's outermost atom lies at a depth of 0.0 Å for Cl, 1.6 Å for Pt and 1.6 Å for Cs", "note": "The lattice lengths are the unstrained crystal's, and the bare levels the strained film's.", "hse06_gap_eV": 3.15, "r2scan_rvv10_gap_without_spin_orbit_coupling_eV": 2.18, "spin_orbit_coupling_included": true, "bare_ionisation_energy_eV": 7.85, "bare_electron_affinity_eV": 4.69}, "fit": "1 cell of Cs₂PtCl₆(110) on 2 of HfSe₃(10-1), with [1-10] along [010], in 76.6 Å² and 134 atoms; the film is strained by +3.7% and +1.3% in the plane and −1.1% along its normal", "values": {"valence_offset_eV": -2.73, "conduction_offset_eV": -0.4, "work_of_separation_J_per_m2": 0.28, "shortest_distance_across_A": 2.83, "interface_dipole_eV": -0.25, "alignment": "staggered (type II), with the lower conduction edge in Cs₂PtCl₆ and the higher valence edge in HfSe₃"}, "standard_errors": {"valence_offset_eV": 0.2, "conduction_offset_eV": 0.2, "interface_dipole_eV": 0.2}, "definitions": {"valence_offset_eV": "The film's valence edge less the substrate's.", "conduction_offset_eV": "The film's conduction edge less the substrate's.", "work_of_separation_J_per_m2": "The energy to part the interface into two relaxed slabs, with the film still strained.", "shortest_distance_across_A": "The shortest distance between an atom of the substrate and one of the film.", "interface_dipole_eV": "How far joining raises the film's levels against the substrate's, from where a common vacuum level puts them.", "standard_errors": "Rough allowances for tied endings, a field in a slab, charge in r²SCAN's bands or a semimetal's gap on the k-mesh. They aren't statistical, and leave out the method's own error."}, "search": ["the learned potential PET-MAD, with D3's dispersion, relaxed 32 placings, and has a work of separation of 0.36 J/m² for this one", "HfSe₃ ends, before relaxing and in one cell of its face, in Se, Se₂ at 0.3 Å, Hf at 0.8 Å, Hf at 2.1 Å", "Cs₂PtCl₆ ends, before relaxing and in one cell of its face, in Cl₂, Cs₂PtCl₂ at 1.7 Å (the cut goes through a plane of Cl₄, and leaves it partly filled, with Cl₂)"], "other_endings": [], "bonding": "shortest distance across 2.83 Å (Cl–Hf, the film's atom first); contacts within 1.17 times their covalent radii and 0.7 Å of both atoms' shortest: Cl–Hf 2.6 per nm² at 2.83 Å, Cs–Se 2.6 per nm² at 3.61–3.85 Å", "structure": {"cell_A": [[7.446, 0.0, 0.0], [0.0, 10.288, 0.0], [0.0, 0.0, 60.48]], "symbols": "Se Se Se Hf Hf Se Se Se Se Se Se Hf Hf Se Se Se Se Se Se Hf Hf Se Se Se Se Se Se Hf Hf Se Se Se Se Se Se Hf Hf Se Se Se Se Se Se Hf Hf Se Se Se Se Se Se Hf Hf Se Se Se Se Se Se Hf Hf Se Se Se Se Se Se Hf Hf Se Se Se Se Se Se Hf Hf Se Se Se Cl Cl Cs Cs Pt Cl Cl Cl Cl Cl Cl Cs Cs Pt Cl Cl Cl Cl Cl Cl Cs Cs Pt Cl Cl Cl Cl Cl Cl Cs Cs Pt Cl Cl Cl Cl Cl Cl Cs Cs Pt Cl Cl Cl Cl Cl Cl Cs Cs Pt Cl Cl Cl Cl", "substrate_atoms": 80, "positions_from_the_learned_potential_A": [[0.93, 6.62, 7.5], [2.79, 9.56, 7.83], [0.93, 3.11, 7.71], [2.79, 5.0, 8.48], [0.93, 8.6, 9.56], [2.79, 0.26, 9.96], [0.93, 3.7, 10.0], [2.79, 6.84, 10.47], [0.93, 8.84, 12.48], [2.79, 1.55, 12.82], [0.93, 5.1, 12.83], [2.79, 7.04, 13.27], [0.93, 0.53, 14.54], [2.79, 2.48, 14.99], [0.93, 6.02, 15.0], [2.79, 9.02, 15.34], [0.93, 0.72, 17.4], [2.79, 3.72, 17.74], [0.93, 7.27, 17.75], [2.79, 9.21, 18.19], [0.93, 2.7, 19.46], [2.79, 4.64, 19.91], [0.93, 8.19, 19.92], [2.79, 0.9, 20.26], [0.93, 2.89, 22.32], [2.79, 5.89, 22.66], [0.93, 9.43, 22.67], [2.79, 1.09, 23.12], [0.93, 4.87, 24.39], [2.79, 6.81, 24.83], [0.93, 0.07, 24.84], [2.79, 3.07, 25.18], [0.93, 5.09, 27.21], [2.8, 8.13, 27.67], [0.94, 1.35, 27.69], [2.79, 3.32, 28.08], [0.89, 6.99, 29.32], [2.79, 8.92, 29.87], [0.92, 2.35, 29.82], [2.79, 5.25, 30.1], [4.65, 6.62, 7.5], [6.52, 9.56, 7.83], [4.65, 3.11, 7.71], [6.51, 5.0, 8.48], [4.65, 8.6, 9.56], [6.51, 0.26, 9.96], [4.65, 3.7, 10.0], [6.52, 6.84, 10.47], [4.65, 8.84, 12.48], [6.52, 1.55, 12.82], [4.65, 5.1, 12.83], [6.52, 7.04, 13.27], [4.65, 0.53, 14.54], [6.52, 2.48, 14.99], [4.65, 6.02, 15.0], [6.52, 9.02, 15.34], [4.65, 0.72, 17.4], [6.52, 3.72, 17.74], [4.65, 7.27, 17.75], [6.52, 9.21, 18.19], [4.65, 2.7, 19.46], [6.52, 4.64, 19.91], [4.65, 8.19, 19.92], [6.52, 0.9, 20.26], [4.65, 2.89, 22.32], [6.52, 5.89, 22.66], [4.65, 9.43, 22.67], [6.52, 1.09, 23.12], [4.65, 4.87, 24.39], [6.52, 6.81, 24.83], [4.65, 0.07, 24.84], [6.52, 3.07, 25.18], [4.65, 5.08, 27.21], [6.52, 8.1, 27.6], [4.65, 1.36, 27.69], [6.51, 3.32, 28.07], [4.69, 6.99, 29.32], [6.51, 8.99, 29.77], [4.65, 2.35, 29.82], [6.52, 5.22, 30.09], [1.12, 2.3, 52.97], [4.45, 2.3, 52.98], [6.52, 10.18, 51.32], [6.51, 4.71, 51.32], [2.79, 2.3, 51.34], [2.79, 4.64, 51.35], [2.79, 10.25, 51.35], [4.45, 2.3, 49.68], [1.12, 2.3, 49.67], [4.86, 7.44, 49.49], [0.72, 7.45, 49.49], [2.8, 4.89, 47.81], [2.79, 10.01, 47.8], [6.51, 7.45, 47.82], [6.51, 9.79, 47.82], [6.51, 5.11, 47.81], [0.74, 7.45, 46.17], [4.84, 7.45, 46.17], [1.12, 2.31, 45.91], [4.46, 2.3, 45.91], [6.52, 10.04, 44.27], [6.51, 4.86, 44.26], [2.79, 2.3, 44.26], [2.79, 4.64, 44.27], [2.79, 10.25, 44.26], [4.46, 2.3, 42.62], [1.12, 2.31, 42.62], [4.84, 7.45, 42.36], [0.74, 7.45, 42.36], [2.79, 4.89, 40.72], [2.79, 10.0, 40.71], [6.51, 7.45, 40.71], [6.52, 9.79, 40.71], [6.51, 5.11, 40.71], [0.74, 7.45, 39.07], [4.84, 7.45, 39.07], [1.12, 2.31, 38.8], [4.46, 2.3, 38.8], [6.51, 10.07, 37.22], [6.51, 4.85, 37.25], [2.79, 2.31, 37.16], [2.79, 4.65, 37.18], [2.79, 10.25, 37.15], [4.46, 2.31, 35.49], [1.12, 2.3, 35.49], [4.86, 7.51, 35.23], [0.71, 7.51, 35.23], [2.79, 4.91, 33.78], [2.79, 10.03, 33.69], [6.51, 7.42, 33.58], [6.5, 9.76, 33.4], [6.51, 5.08, 33.72], [0.9, 7.35, 32.05], [4.68, 7.35, 32.04]], "relaxed_positions_A": [[0.93, 6.62, 7.5], [2.79, 9.56, 7.83], [0.93, 3.11, 7.71], [2.79, 5.0, 8.48], [0.93, 8.6, 9.56], [2.79, 0.26, 9.96], [0.93, 3.7, 10.0], [2.79, 6.84, 10.47], [0.93, 8.84, 12.48], [2.79, 1.55, 12.82], [0.93, 5.1, 12.83], [2.79, 7.04, 13.27], [0.93, 0.53, 14.54], [2.79, 2.48, 14.99], [0.93, 6.02, 15.0], [2.79, 9.02, 15.34], [0.93, 0.72, 17.4], [2.79, 3.72, 17.74], [0.93, 7.27, 17.75], [2.79, 9.21, 18.19], [0.93, 2.7, 19.46], [2.79, 4.64, 19.91], [0.93, 8.19, 19.92], [2.79, 0.9, 20.26], [0.93, 2.89, 22.32], [2.79, 5.89, 22.66], [0.93, 9.43, 22.67], [2.79, 1.09, 23.12], [0.93, 4.87, 24.39], [2.79, 6.81, 24.83], [0.93, 0.07, 24.84], [2.79, 3.07, 25.18], [0.94, 5.09, 27.22], [2.79, 8.17, 27.67], [0.93, 1.34, 27.71], [2.79, 3.31, 28.07], [0.89, 6.98, 29.28], [2.79, 8.91, 29.89], [0.93, 2.36, 29.83], [2.79, 5.26, 30.11], [4.65, 6.62, 7.5], [6.52, 9.56, 7.83], [4.65, 3.11, 7.71], [6.51, 5.0, 8.48], [4.65, 8.6, 9.56], [6.51, 0.26, 9.96], [4.65, 3.7, 10.0], [6.52, 6.84, 10.47], [4.65, 8.84, 12.48], [6.52, 1.55, 12.82], [4.65, 5.1, 12.83], [6.52, 7.04, 13.27], [4.65, 0.53, 14.54], [6.52, 2.48, 14.99], [4.65, 6.02, 15.0], [6.52, 9.02, 15.34], [4.65, 0.72, 17.4], [6.52, 3.72, 17.74], [4.65, 7.27, 17.75], [6.52, 9.21, 18.19], [4.65, 2.7, 19.46], [6.52, 4.64, 19.91], [4.65, 8.19, 19.92], [6.52, 0.9, 20.26], [4.65, 2.89, 22.32], [6.52, 5.89, 22.66], [4.65, 9.43, 22.67], [6.52, 1.09, 23.12], [4.65, 4.87, 24.39], [6.52, 6.81, 24.83], [4.65, 0.07, 24.84], [6.52, 3.07, 25.18], [4.64, 5.09, 27.22], [6.51, 8.11, 27.58], [4.65, 1.34, 27.71], [6.51, 3.32, 28.06], [4.7, 6.98, 29.28], [6.51, 8.97, 29.77], [4.66, 2.36, 29.83], [6.51, 5.23, 30.09], [1.12, 2.28, 52.95], [4.45, 2.28, 52.95], [6.52, 10.17, 51.3], [6.51, 4.69, 51.29], [2.79, 2.29, 51.32], [2.79, 4.63, 51.33], [2.79, 10.23, 51.33], [4.45, 2.28, 49.66], [1.12, 2.29, 49.65], [4.86, 7.43, 49.46], [0.72, 7.43, 49.46], [2.8, 4.87, 47.78], [2.79, 9.99, 47.78], [6.51, 7.43, 47.8], [6.51, 9.77, 47.79], [6.51, 5.09, 47.79], [0.74, 7.43, 46.15], [4.84, 7.43, 46.15], [1.12, 2.29, 45.88], [4.46, 2.29, 45.88], [6.52, 10.02, 44.24], [6.51, 4.84, 44.24], [2.79, 2.29, 44.24], [2.79, 4.63, 44.24], [2.79, 10.24, 44.24], [4.46, 2.29, 42.6], [1.12, 2.29, 42.6], [4.84, 7.43, 42.33], [0.74, 7.43, 42.33], [2.79, 4.88, 40.69], [2.79, 9.99, 40.69], [6.51, 7.43, 40.69], [6.51, 9.77, 40.69], [6.51, 5.09, 40.69], [0.74, 7.43, 39.05], [4.84, 7.43, 39.05], [1.12, 2.29, 38.78], [4.46, 2.29, 38.78], [6.51, 10.05, 37.12], [6.51, 4.85, 37.17], [2.79, 2.29, 37.14], [2.79, 4.63, 37.17], [2.79, 10.24, 37.13], [4.45, 2.29, 35.49], [1.13, 2.29, 35.49], [4.84, 7.49, 35.27], [0.74, 7.49, 35.27], [2.79, 4.91, 33.7], [2.79, 9.99, 33.59], [6.51, 7.41, 33.61], [6.51, 9.75, 33.47], [6.51, 5.08, 33.74], [0.89, 7.36, 32.08], [4.69, 7.36, 32.08]], "largest_force_eV_per_A": 0.017}, "notes_on_the_results": {"warnings": ["Cs₂PtCl₆'s bare levels, and so the dipole, are those of its partly filled plane, and may be far from a real surface's. So may the line-up, where the crystals hardly bond.", "In r²SCAN's narrower gaps the two crystals' bands overlap, so charge that passes between them may make the offsets too small."]}, "run_times": ["structure search with the learned potential PET-MAD and D3 (134 atoms): 314 s on 16 vCPUs (AMD EPYC).", "r²SCAN+rVV10 potentials and edges of a bulk crystal in our DFT code, 2 runs (8 to 9 atoms): 6 to 8 s each on 16 vCPUs (AMD EPYC).", "HSE06 band edges of a bulk crystal in our DFT code, 2 runs (8 to 9 atoms): 10 to 15 s each on 16 vCPUs (AMD EPYC).", "r²SCAN+rVV10 relaxation of a slab in our DFT code, 3 runs (54 to 134 atoms): 49 to 538 s each on 16 vCPUs (Intel Xeon).", "r²SCAN+rVV10 single point of a slab in our DFT code, 3 runs (54 to 134 atoms): 31 to 433 s each on 16 vCPUs (Intel Xeon)."]}